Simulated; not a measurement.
{"material": "F-43m InP(111)B on R-3m RbNdSe₂(0001)", "family": "junctions of semiconductors and insulators", "design": {"substrate": "RbNdSe2", "film": "InP", "fit": 1}, "method": "One abrupt interface between two stoichiometric slabs in vacuum, at 0 K, with the film strained to the substrate. Indices are on the axes of each space group's standard setting. Each crystal was relaxed beforehand in r²SCAN+rVV10 in VASP. The learned potential PET-MAD ranked its faces and endings, and with D3 chose the arrangement, and but for magnetic metals and some other magnets set the film's thinning and inner displacements and each slab's far face, which DFT holds as they are. r²SCAN+rVV10 in our DFT code (PAW, 480 eV, dipole correction) relaxed up to 6 Å on each side of the interface, and the same atoms of each slab alone, for up to three pairs of endings. The values are those of the pair with the highest work of separation less the cost of its two cuts, which is the potential's less what the bare slabs gain in DFT. Band edges are those of the unstrained bulk crystals in HSE06, plus any spin–orbit shift from r²SCAN in VASP, lined up by the atoms' potentials in each slab's middle, and followed to the interface along any field there.", "check_against_measurements": {"summary": "The valence offsets were compared with published measurements on 103 pairs, whatever face was measured, and the conduction offsets on 40, many of them derived from measured gaps. They were 0.91 and 0.93 eV off (root mean square). Half of the valence offsets were within 0.38 eV, but 19 missed by over 1 eV, and the worst by 3.9 eV. Sorted afterwards, those with a face that is said to be made neutral by a partly filled plane, or with a warning of a field, did no better than predicting no change, and those with a gap of over 6 eV were about 1.2 eV off. The work and the dipole are unchecked. About a fifth of the library was added after this comparison: most of its magnets, ordered alloys and semimetals, every crystal of over 24 atoms, and those with Pr, Nd or a noble gas.", "properties": {"valence offset": {"bar": "missed, with a mean error in a change of 0.92 eV, against a bar of 0.35 and 1.76 for predicting no change", "least_change_taken_as_resolved": "0.95 eV"}, "conduction offset": {"bar": "missed, with a mean error in a change of 0.70 eV, against a bar of 0.35 and 1.42 for predicting no change", "least_change_taken_as_resolved": "0.95 eV"}}}, "known_limit": "Our DFT code often warns that a k-mesh, which is shifted off Γ, lacks the crystal's symmetry. For 107 bulk crystals with that warning, the HSE06 gaps were within 0.1 eV of VASP's. Its effect on the slabs is untested.", "warnings": ["The 4f electrons of Nd are held in the core, as for a trivalent atom, by pslibrary's PAW files with an added f projector that was set by agreement with VASP.", "In real RbNdSe₂, 4f levels can lie inside this gap, which may then be narrower, and neither code has them.", "Nothing tests how far the two crystals would react in time, or whether this interface could be grown. Other faces, endings or oxygen contents can give very different values."], "caution": "Some of these results are doubtful; see the notes after them.", "substrate": {"formula": "RbNdSe2", "space_group": "R-3m", "lattice_lengths_A": [4.344, 4.344, 23.773], "face": "(0001)", "cells_in_the_ending": 2, "outer_planes_before_relaxing": "Rb, Se₂ at 2.4 Å", "on_the_relaxed_bare_face": "each element's outermost atom lies at a depth of 0.0 Å for Rb, 2.0 Å for Se and 3.6 Å for Nd", "hse06_gap_eV": 2.51, "r2scan_rvv10_gap_without_spin_orbit_coupling_eV": 2.18, "spin_orbit_coupling_included": true, "bare_ionisation_energy_eV": 2.2, "bare_electron_affinity_eV": -0.31}, "film": {"formula": "InP", "space_group": "F-43m", "lattice_lengths_A": [5.886, 5.886, 5.886], "face": "(111)B", "cells_in_the_ending": 4, "outer_planes_before_relaxing": "In, P₄ at 2.5 Å", "on_the_relaxed_bare_face": "each element's outermost atom lies at a depth of 0.0 Å for In and 1.0 Å for P", "note": "The lattice lengths are the unstrained crystal's, and the bare levels the strained film's.", "hse06_gap_eV": 1.38, "r2scan_rvv10_gap_without_spin_orbit_coupling_eV": 1.06, "spin_orbit_coupling_included": true, "bare_ionisation_energy_eV": 5.29, "bare_electron_affinity_eV": 3.91}, "fit": "4 cells of InP(111)B on 4 of RbNdSe₂(0001), with [01-1] along [1-210], in 65.4 Å² and 104 atoms; the film is strained by +4.4% and +4.4% in the plane and −2.4% along its normal", "values": {"valence_offset_eV": 0.2, "conduction_offset_eV": -0.93, "work_of_separation_J_per_m2": 0.68, "shortest_distance_across_A": 2.78, "interface_dipole_eV": 3.29, "alignment": "straddling (type I), with the lower conduction edge in InP and the higher valence edge in InP"}, "standard_errors": {}, "definitions": {"valence_offset_eV": "The film's valence edge less the substrate's.", "conduction_offset_eV": "The film's conduction edge less the substrate's.", "work_of_separation_J_per_m2": "The energy to part the interface into two relaxed slabs, with the film still strained.", "shortest_distance_across_A": "The shortest distance between an atom of the substrate and one of the film.", "interface_dipole_eV": "How far joining raises the film's levels against the substrate's, from where a common vacuum level puts them."}, "search": ["the learned potential PET-MAD, with D3's dispersion, relaxed 32 placings of 2 pairs of endings, and has a work of separation of 0.74 J/m² for this one", "RbNdSe₂(0001) is made neutral by a partly filled outer plane, and ends, before relaxing and in 2 cells of its face, in Rb, Se₂ at 2.4 Å", "InP(111)B is made neutral by a partly filled outer plane, and ends, before relaxing and in 4 cells of its face, in In, P₄ at 2.5 Å", "the potential has no spin, and was given La in place of Nd"], "other_endings": ["in the same DFT with InP ending in P₃, In₄ at 0.8 Å, which ranks 0.38 J/m² behind: valence offset −1.04 eV, conduction offset −2.17 eV, dipole +3.06 eV and work of separation 0.35 J/m², with a bare ionisation energy of 6.30 eV for InP and P–Rb nearest across (its joined cell's furthest atom, of In, moved 0.50 Å; less sure, for next to no gap in the joined cell and states deep in a bare slab's gap)"], "bonding": "shortest distance across 2.78 Å (In–Se, the film's atom first); contacts within 1.17 times their covalent radii and 0.7 Å of both atoms' shortest: In–Se 1.5 per nm² at 2.78 Å, P–Rb 9.2 per nm² at 3.24–3.50 Å, In–Rb 6.1 per nm² at 3.72–4.00 Å", "structure": {"cell_A": [[-8.688, 0.0, 0.0], [4.344, -7.524, 0.0], [0.0, 0.0, 60.48]], "symbols": "Rb Se Se Nd Nd Se Se Rb Rb Se Se Nd Nd Se Se Rb Rb Se Se Nd Nd Se Se Rb Rb Se Se Nd Nd Se Se Rb Rb Se Se Nd Nd Se Se Rb Rb Se Se Nd Nd Se Se Rb In In In P P P P In In In In P P P P In In In In P P P P In In In In P P P P In In In In P P P P In In In In P P P P In In In In P P P P In", "substrate_atoms": 48, "positions_from_the_learned_potential_A": [[-2.2, -3.78, 7.41], [-4.35, -5.02, 9.48], [-2.18, -1.25, 9.45], [0.01, -2.5, 11.1], [-4.36, -2.52, 11.13], [-2.17, -3.76, 12.77], [-6.52, -3.76, 12.77], [-2.17, -1.25, 15.12], [-4.34, -5.02, 15.12], [-4.34, -2.51, 17.48], [0.0, -2.51, 17.48], [-6.52, -3.76, 19.09], [-2.17, -3.76, 19.09], [-2.17, -1.25, 20.7], [-4.34, -5.02, 20.7], [0.0, -2.51, 23.05], [-4.34, -2.51, 23.05], [-2.13, -3.77, 25.38], [2.12, -3.78, 25.35], [-4.36, -5.04, 26.98], [-2.19, -1.22, 27.0], [-0.03, -2.31, 28.87], [-4.35, -2.54, 28.52], [-2.32, -4.02, 30.76], [-4.37, -0.02, 7.41], [-6.52, -1.26, 9.48], [-0.0, -5.02, 9.45], [2.19, -6.26, 11.1], [-2.19, -6.28, 11.13], [-4.34, -0.0, 12.77], [-8.69, -0.0, 12.77], [0.0, -5.02, 15.12], [-6.52, -1.25, 15.12], [-2.17, -6.27, 17.48], [2.17, -6.27, 17.48], [-8.69, -0.0, 19.09], [-4.34, -0.0, 19.09], [0.0, -5.02, 20.7], [-6.52, -1.25, 20.7], [2.17, -6.27, 23.05], [-2.17, -6.27, 23.05], [-0.02, -7.46, 25.37], [-0.0, -0.02, 25.31], [-6.52, -1.27, 26.99], [0.01, -5.01, 27.12], [2.19, -6.28, 28.63], [-2.21, -6.34, 28.57], [-4.42, -0.16, 30.75], [-0.16, -2.65, 53.06], [-2.49, -6.69, 53.06], [2.17, -6.69, 53.07], [-4.5, -5.14, 52.98], [-2.5, -1.68, 52.98], [-6.5, -1.68, 52.99], [-0.16, -5.34, 52.93], [-2.34, -1.59, 50.39], [-4.5, -5.33, 50.39], [-0.16, -5.34, 50.32], [-6.66, -1.59, 50.39], [2.02, -4.09, 49.61], [-4.5, -0.33, 49.61], [-0.16, -0.33, 49.61], [-2.33, -4.09, 49.61], [-4.5, -0.33, 47.05], [2.01, -4.09, 47.05], [-2.33, -4.09, 47.05], [-0.16, -0.33, 47.05], [-0.16, -2.84, 46.29], [-2.33, -6.6, 46.29], [2.01, -6.6, 46.29], [-4.5, -2.84, 46.29], [-2.33, -6.6, 43.74], [-0.16, -2.84, 43.74], [-4.5, -2.84, 43.74], [2.01, -6.6, 43.74], [-2.33, -1.59, 42.97], [-4.5, -5.35, 42.97], [-0.16, -5.35, 42.97], [-6.67, -1.59, 42.97], [-4.5, -5.35, 40.42], [-2.33, -1.59, 40.42], [-6.67, -1.59, 40.42], [-0.16, -5.35, 40.42], [-4.5, -0.33, 39.66], [2.01, -4.09, 39.66], [-2.33, -4.09, 39.66], [-0.16, -0.33, 39.66], [2.01, -4.09, 37.1], [-4.5, -0.33, 37.1], [-0.16, -0.33, 37.1], [-2.33, -4.09, 37.1], [-2.33, -6.61, 36.41], [-0.16, -2.83, 36.42], [-4.5, -2.85, 36.2], [2.02, -6.61, 36.38], [-0.14, -2.91, 33.9], [-2.3, -6.56, 33.88], [2.0, -6.54, 33.84], [-4.56, -2.96, 33.57], [-4.49, -5.58, 32.81], [-2.15, -1.49, 32.91], [-6.8, -1.5, 32.92], [-0.16, -5.33, 33.03], [-0.11, -0.7, 31.22]], "relaxed_positions_A": [[-2.2, -3.78, 7.41], [-4.35, -5.02, 9.48], [-2.18, -1.25, 9.45], [0.01, -2.5, 11.1], [-4.36, -2.52, 11.13], [-2.17, -3.76, 12.77], [-6.52, -3.76, 12.77], [-2.17, -1.25, 15.12], [-4.34, -5.02, 15.12], [-4.34, -2.51, 17.48], [0.0, -2.51, 17.48], [-6.52, -3.76, 19.09], [-2.17, -3.76, 19.09], [-2.17, -1.25, 20.7], [-4.34, -5.02, 20.7], [0.0, -2.51, 23.05], [-4.34, -2.51, 23.05], [-2.12, -3.77, 25.44], [2.11, -3.78, 25.41], [-4.37, -5.05, 27.0], [-2.2, -1.23, 27.01], [-0.02, -2.29, 28.85], [-4.36, -2.54, 28.5], [-2.31, -4.0, 30.71], [-4.37, -0.02, 7.41], [-6.52, -1.26, 9.48], [-0.0, -5.02, 9.45], [2.19, -6.26, 11.1], [-2.19, -6.28, 11.13], [-4.34, 0.0, 12.77], [-8.69, 0.0, 12.77], [0.0, -5.02, 15.12], [-6.52, -1.25, 15.12], [-2.17, -6.27, 17.48], [2.17, -6.27, 17.48], [-8.69, 0.0, 19.09], [-4.34, 0.0, 19.09], [0.0, -5.02, 20.7], [-6.52, -1.25, 20.7], [2.17, -6.27, 23.05], [-2.17, -6.27, 23.05], [-0.01, -7.48, 25.41], [-0.01, -0.03, 25.36], [-6.51, -1.27, 26.99], [0.01, -5.07, 27.08], [2.2, -6.29, 28.63], [-2.21, -6.34, 28.55], [-4.41, -0.15, 30.7], [-0.14, -2.65, 53.01], [-2.47, -6.69, 53.01], [2.19, -6.68, 53.01], [-4.48, -5.14, 52.93], [-2.48, -1.67, 52.93], [-6.48, -1.68, 52.93], [-0.14, -5.34, 52.88], [-2.33, -1.59, 50.34], [-4.48, -5.32, 50.33], [-0.14, -5.34, 50.27], [-6.64, -1.59, 50.34], [2.03, -4.09, 49.55], [-4.48, -0.33, 49.55], [-0.14, -0.33, 49.55], [-2.31, -4.08, 49.55], [-4.48, -0.33, 47.0], [2.03, -4.09, 47.0], [-2.31, -4.09, 47.0], [-0.14, -0.33, 47.0], [-0.14, -2.84, 46.24], [-2.31, -6.6, 46.24], [2.03, -6.6, 46.24], [-4.48, -2.84, 46.24], [-2.31, -6.6, 43.68], [-0.14, -2.84, 43.68], [-4.48, -2.84, 43.68], [2.03, -6.6, 43.68], [-2.31, -1.58, 42.92], [-4.48, -5.34, 42.92], [-0.14, -5.34, 42.92], [-6.66, -1.58, 42.92], [-4.48, -5.34, 40.37], [-2.31, -1.58, 40.37], [-6.66, -1.58, 40.37], [-0.14, -5.34, 40.37], [-4.48, -0.33, 39.6], [2.03, -4.09, 39.6], [-2.31, -4.09, 39.6], [-0.14, -0.33, 39.6], [2.03, -4.09, 37.05], [-4.48, -0.33, 37.05], [-0.14, -0.33, 37.05], [-2.31, -4.09, 37.05], [-2.32, -6.6, 36.36], [-0.14, -2.83, 36.38], [-4.49, -2.83, 36.12], [2.04, -6.6, 36.34], [-0.12, -2.92, 33.85], [-2.27, -6.52, 33.82], [2.0, -6.52, 33.79], [-4.57, -2.95, 33.47], [-4.48, -5.56, 32.77], [-2.14, -1.49, 32.89], [-6.83, -1.47, 32.87], [-0.13, -5.31, 32.92], [-0.13, -0.73, 31.13]], "largest_force_eV_per_A": 0.037}, "notes_on_the_results": {"warnings": ["RbNdSe₂'s bare levels, and so the dipole, are those of its partly filled plane, and may be far from a real surface's. So may the line-up, where the crystals hardly bond.", "The slab of InP carries a field, by which its levels are put 0.16 eV higher at the interface than in its middle. The values are less sure for that.", "InP's bare levels, and so the dipole, are those of its partly filled plane, and may be far from a real surface's. So may the line-up, where the crystals hardly bond.", "The joined cell has rearranged, moving an atom of In in InP by 2.4 Å, and another search could end elsewhere.", "Alone, the slab of InP has rearranged, moving an atom of In by 2.9 Å. Its bare levels are that slab's, and the work is measured against it."]}, "run_times": ["structure search with the learned potential PET-MAD and D3 (104 atoms): 245 s on 16 vCPUs (AMD EPYC).", "r²SCAN+rVV10 potentials and edges of a bulk crystal in our DFT code, 2 runs (2 to 4 atoms): 5 to 13 s each on 16 vCPUs (AMD EPYC, Intel Xeon).", "HSE06 band edges of a bulk crystal in our DFT code (4 atoms): 32 s on 16 vCPUs (AMD EPYC).", "HSE06 band edges of a bulk crystal in our DFT code (2 atoms): 19 s on 16 vCPUs (Intel Xeon).", "r²SCAN+rVV10 relaxation of a slab in our DFT code, 5 runs (48 to 104 atoms): 49 to 1,028 s each on 16 vCPUs (AMD EPYC, Intel Xeon).", "r²SCAN+rVV10 single point of a slab in our DFT code, 5 runs (48 to 104 atoms): 34 to 845 s each on 16 vCPUs (AMD EPYC, Intel Xeon)."]}